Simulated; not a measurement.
{"formula": "FrPtTeO6", "space_group": "P312", "property": "magnetic ordering temperature, exchange couplings and magnons", "method": {"name": "r²SCAN linear response, with a classical Monte Carlo", "program": "The DFT code and UppASD 6.0.2"}, "notes": ["These values belong to the calculated collinear order, which may well not be the real one, and another order would have others.", "The spins are turned slightly, with all the electrons free to relax, and the energy is mapped on E = −Σ J e·e over pairs of unit vectors, so a positive J favours parallel spins.", "The model leaves out anisotropy, which can hold a collinear order against a small gain.", "The Curie–Weiss temperature is much rougher than an ordering temperature, and can have the wrong sign where couplings compete.", "A coupling's neighbours are the number of such pairs that an atom of its first site has, on average.", "The values leave out spin–orbit coupling.", "The remaining notes are on the crystal's structure and ground state.", "Nearly all the compounds of Fr from which the hull is built are copies of like elements' compounds, so a missing competing phase is likelier than usual.", "The ground state's two gaps alone don't show whether spin–orbit coupling has inverted the bands.", "Without a U, r²SCAN can turn an insulating oxide or halide with moments into a metal.", "r²SCAN can give a metal moments that are too large, or that the real one lacks, and can choose the wrong order."], "caution": "Some of these results are doubtful; see the notes after them.", "values": {"curie_temperature_K": null, "mean_field_temperature_K": null, "curie_weiss_temperature_K": 21, "model_keeps_the_order": false, "magnon_bandwidth_meV": null, "mean_spins_with_what_they_induce_μB": {"Pt": 1.0}, "chief_couplings": [{"pair": "Pt–Pt", "distance_Å": 5.22, "neighbours": 4, "J_meV": 2.31}, {"pair": "Pt–Pt", "distance_Å": 5.22, "neighbours": 2, "J_meV": -2.12}, {"pair": "Pt–Pt", "distance_Å": 8.75, "neighbours": 2, "J_meV": -0.07}, {"pair": "Pt–Pt", "distance_Å": 8.75, "neighbours": 2, "J_meV": -0.02}, {"pair": "Pt–Pt", "distance_Å": 8.75, "neighbours": 8, "J_meV": 0.01}, {"pair": "Pt–Pt", "distance_Å": 9.04, "neighbours": 4, "J_meV": 0.14}, {"pair": "Pt–Pt", "distance_Å": 9.04, "neighbours": 2, "J_meV": 0.03}]}, "structure": {"cell": {"a": 5.222, "c": 7.026}, "sites": [["Fr", "1a", 0, 0, 0], ["Pt", "1d", "1/3", "2/3", 0.5], ["Te", "1f", "2/3", "1/3", 0.5], ["O", "6l", 0.3796, 0.0046, 0.6552]], "relaxed_in": "r²SCAN", "starting_structure": "a guess, made by putting other elements into another crystal's structure, with its cell estimated from like compounds, by learned potentials and a fit to DFT's volumes"}, "ground_state": {"method": "r²SCAN", "program": "dft", "energy_above_hull_meV_per_atom": 6, "magnetic_order": "ferromagnetic", "kind_of_order_is_decided_in_this_method": false}, "notes_on_the_results": {"notes": ["An oxide or a halide without a gap is often a false metal, whose couplings can be far from the real crystal's.", "In this calculation it has a gap of only 0.06 eV. That is judged on a k-mesh, between whose points so narrow a gap may close. The moment on O (0.21 μB) counts as induced, and not as a spin. Induced moments are by Hirshfeld's partitioning.", "All of one atom's couplings add up to: Pt +5.44 meV. The model fades them out between 7 and 14 Å, and each sum is of the faded ones, though the chief couplings are given whole. Pairs that the crystal's symmetry relates have different couplings in this order, which no Heisenberg model on a rigid lattice would give. One cause may be that the order strains the cell, so that the pairs' lengths differ from those listed by up to 0.13 Å. The couplings are therefore averaged, and then add up to: Pt +5.44 meV.", "In the model this order is stable against every small turn, so no spiral, canting or other order lies lower. That is for the averaged couplings. With those that were calculated, a small turn lowers this order's energy markedly, so a canted state or another order may lie lower.", "In a classical Monte Carlo (UppASD) it orders at 12 K, against 21 K in mean field. In one direction its order has next to no stiffness, since its layers or chains are hardly coupled or since couplings cancel, and a lone layer or chain of such spins never quite orders. So the Monte Carlo's figure is only an estimate: the temperature at which the order spreads across the finite sample that was simulated, or across one of its layers. Whether and where the real crystal orders would depend on its anisotropy and on quantum fluctuations, which are left out.", "Magnons, by UppASD's linear spin-wave theory without anisotropy: their band is 15 meV wide, and the stiffness D of ħω = Dq² is 25 meV Å², the geometric mean of three principal values that run from 2.4 to 84. That is an exchange stiffness A of 0.06 pJ/m. But the long waves depend too much on distant couplings for that to be given as a value.", "Since the couplings that were calculated leave this order far from stable, neither its ordering temperatures nor its magnons count as values.", "The response is on a k-mesh of 180 points, with a smearing of 0.05 eV. The DFT code warned that this smearing is too wide for a gap on that mesh, so the couplings may be far from those at 0 K. The DFT code warned that this mesh is coarse for partly filled bands, so the couplings may be far off.", "The remaining notes are on the crystal's structure and ground state.", "The magnetic order is undecided, since the lowest states are too close to rank with confidence.", "A distortion to a lower symmetry strains the crystal by up to 1.9% and shifts atoms by up to 0.04 Å, which is averaged out in the structure that is given."]}, "run_times": {"this_property": ["r²SCAN single point (9 atoms, 81 k-points, spin-polarised, light settings): 39 s on 4 vCPUs (Intel Xeon).", "r²SCAN single point with exchange couplings (9 atoms, 180 k-points, spin-polarised): 2.2 min on 16 vCPUs (Intel Xeon).", "UppASD, classical Heisenberg Monte Carlo temperature scan with the model's ground state and spin waves (1 spin and 34 couplings per cell, supercells of some thousands of spins): 1.8 min on 2 vCPUs (AMD EPYC).", "Together these used 41 vCPU-minutes."]}}